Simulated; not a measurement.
{"material": "P-3m1 La₂O₂S(0001) on Fm-3m PbS(111)", "family": "junctions of semiconductors and insulators", "design": {"substrate": "PbS", "film": "La2O2S", "fit": 1}, "method": "One abrupt interface between two stoichiometric slabs in vacuum, at 0 K, with the film strained to the substrate. Indices are on the axes of each space group's standard setting. Each crystal was relaxed beforehand in r²SCAN+rVV10 in VASP. The learned potential PET-MAD ranked its faces and endings, and with D3 chose the arrangement, and but for magnetic metals and some other magnets set the film's thinning and inner displacements and each slab's far face, which DFT holds as they are. r²SCAN+rVV10 in our DFT code (PAW, 480 eV, dipole correction) relaxed up to 6 Å on each side of the interface, and the same atoms of each slab alone, for up to three pairs of endings. The values are those of the pair with the highest work of separation less the cost of its two cuts, which is the potential's. Band edges are those of the unstrained bulk crystals in HSE06, plus any spin–orbit shift, lined up by the atoms' potentials in each slab's middle, and followed to the interface along any field there. The spin–orbit shifts of PbS are HSE06's own, on that build. They're how far the whole zone's edges move, against the mean potential, when the coupling is turned on. The spin–orbit shifts of La₂O₂S are from r²SCAN in VASP.", "check_against_measurements": {"summary": "The valence offsets were compared with published measurements on 103 pairs, whatever face was measured, and the conduction offsets on 40, many of them derived from measured gaps. They were 0.91 and 0.93 eV off (root mean square). Half of the valence offsets were within 0.38 eV, but 19 missed by over 1 eV, and the worst by 3.9 eV. Sorted afterwards, those with a face that is said to be made neutral by a partly filled plane, or with a warning of a field, did no better than predicting no change, and those with a gap of over 6 eV were about 1.2 eV off. The work and the dipole are unchecked. About a fifth of the library was added after this comparison: most of its magnets, ordered alloys and semimetals, every crystal of over 24 atoms, and those with Pr, Nd or a noble gas.", "properties": {"valence offset": {"bar": "missed, with a mean error in a change of 0.92 eV, against a bar of 0.35 and 1.76 for predicting no change", "least_change_taken_as_resolved": "0.95 eV"}, "conduction offset": {"bar": "missed, with a mean error in a change of 0.70 eV, against a bar of 0.35 and 1.42 for predicting no change", "least_change_taken_as_resolved": "0.95 eV"}}}, "known_limit": "Our DFT code often warns that a k-mesh, which is shifted off Γ, lacks the crystal's symmetry. For 107 bulk crystals with that warning, the HSE06 gaps were within 0.1 eV of VASP's. Its effect on the slabs is untested.", "warnings": ["Nothing tests how far the two crystals would react in time, or whether this interface could be grown. Other faces, endings or oxygen contents can give very different values."], "caution": "Some of these results are doubtful; see the notes after them.", "substrate": {"formula": "PbS", "space_group": "Fm-3m", "lattice_lengths_A": [5.944, 5.944, 5.944], "face": "(111)", "cells_in_the_ending": 2, "outer_planes_before_relaxing": "Pb, S₂ at 1.7 Å", "on_the_relaxed_bare_face": "each element's outermost atom lies at a depth of 0.0 Å for Pb and 1.3 Å for S", "hse06_gap_eV": 0.3, "r2scan_rvv10_gap_without_spin_orbit_coupling_eV": 0.59, "spin_orbit_coupling_included": true, "bare_ionisation_energy_eV": 4.01, "bare_electron_affinity_eV": 3.71}, "film": {"formula": "La2O2S", "space_group": "P-3m1", "lattice_lengths_A": [4.042, 4.042, 6.931], "face": "(0001)", "cells_in_the_ending": 1, "outer_planes_before_relaxing": "O, La at 0.6 Å, S at 2.6 Å", "on_the_relaxed_bare_face": "each element's outermost atom lies at a depth of 0.0 Å for O, 0.5 Å for La and 2.4 Å for S", "note": "The lattice lengths are the unstrained crystal's, and the bare levels the strained film's.", "hse06_gap_eV": 4.08, "r2scan_rvv10_gap_without_spin_orbit_coupling_eV": 3.34, "spin_orbit_coupling_included": true, "bare_ionisation_energy_eV": 5.52, "bare_electron_affinity_eV": 1.43}, "fit": "2 cells of La₂O₂S(0001) on 2 of PbS(111), with [11-20] along [10-1], in 30.6 Å² and 58 atoms; the film is strained by +4.0% and +4.0% in the plane and −3.3% along its normal", "values": {"valence_offset_eV": -1.55, "conduction_offset_eV": 2.23, "work_of_separation_J_per_m2": 0.49, "shortest_distance_across_A": 3.02, "interface_dipole_eV": -0.04, "alignment": "straddling (type I), with the lower conduction edge in PbS and the higher valence edge in PbS"}, "standard_errors": {}, "definitions": {"valence_offset_eV": "The film's valence edge less the substrate's.", "conduction_offset_eV": "The film's conduction edge less the substrate's.", "work_of_separation_J_per_m2": "The energy to part the interface into two relaxed slabs, with the film still strained.", "shortest_distance_across_A": "The shortest distance between an atom of the substrate and one of the film.", "interface_dipole_eV": "How far joining raises the film's levels against the substrate's, from where a common vacuum level puts them."}, "search": ["the learned potential PET-MAD, with D3's dispersion, relaxed 32 placings, and has a work of separation of 0.52 J/m² for this one", "PbS(111) is made neutral by a partly filled outer plane, and ends, before relaxing and in 2 cells of its face, in Pb, S₂ at 1.7 Å", "La₂O₂S ends, before relaxing and in one cell of its face, in O, La at 0.6 Å, S at 2.6 Å"], "other_endings": [], "bonding": "shortest distance across 3.02 Å (O–Pb, the film's atom first); contacts within 1.17 times their covalent radii and 0.7 Å of both atoms' shortest: La–Pb 9.8 per nm² at 3.40–3.52 Å, La–S 3.3 per nm² at 3.57 Å", "structure": {"cell_A": [[4.203, 0.0, 0.0], [0.0, 7.28, 0.0], [0.0, 0.0, 57.6]], "symbols": "Pb S S Pb Pb S S Pb Pb S S Pb Pb S S Pb Pb S S Pb Pb S S Pb Pb S S Pb O La S La O O La S La O O La S La O O La S La O O La S La O O La S La O", "substrate_atoms": 28, "positions_from_the_learned_potential_A": [[2.11, 6.24, 7.04], [0.0, 5.03, 8.35], [2.1, 1.09, 8.56], [4.2, 0.05, 10.19], [2.11, 3.64, 10.2], [2.1, 5.99, 11.96], [0.0, 2.51, 11.87], [2.1, 1.21, 13.65], [0.0, 4.85, 13.65], [0.0, 0.0, 15.36], [2.1, 3.64, 15.36], [0.0, 2.43, 17.08], [2.1, 6.07, 17.08], [2.1, 1.21, 18.79], [0.0, 4.85, 18.79], [2.1, 3.64, 20.51], [0.0, 0.0, 20.51], [0.0, 2.43, 22.23], [2.1, 6.07, 22.23], [0.0, 4.85, 23.94], [2.1, 1.21, 23.94], [2.1, 3.69, 25.68], [0.0, 7.24, 25.68], [2.1, 6.08, 27.34], [4.2, 2.34, 27.45], [0.0, 4.83, 29.1], [2.11, 1.26, 29.15], [2.1, 3.59, 30.37], [2.14, 1.21, 50.56], [0.03, 2.43, 50.04], [2.13, 3.64, 48.13], [2.13, 1.21, 46.23], [0.03, 2.43, 45.62], [2.14, 1.21, 43.89], [0.04, 2.43, 43.29], [2.14, 3.64, 41.41], [2.14, 1.22, 39.53], [0.03, 2.43, 38.92], [2.14, 1.21, 37.19], [0.03, 2.43, 36.59], [2.13, 3.63, 34.71], [2.14, 1.12, 32.72], [0.02, 2.43, 32.23], [0.03, 4.85, 50.56], [2.13, 6.07, 50.04], [0.03, 0.0, 48.13], [0.03, 4.85, 46.23], [2.14, 6.07, 45.62], [0.04, 4.86, 43.89], [2.14, 6.07, 43.29], [0.04, 0.0, 41.41], [0.04, 4.86, 39.53], [2.14, 6.07, 38.92], [0.04, 4.86, 37.19], [2.13, 6.07, 36.59], [0.03, 0.01, 34.7], [0.01, 4.89, 32.87], [2.15, 6.06, 32.35]], "relaxed_positions_A": [[2.11, 6.24, 7.04], [0.0, 5.03, 8.35], [2.1, 1.09, 8.56], [4.2, 0.05, 10.19], [2.11, 3.64, 10.2], [2.1, 5.99, 11.96], [0.0, 2.51, 11.87], [2.1, 1.21, 13.65], [0.0, 4.85, 13.65], [0.0, 0.0, 15.36], [2.1, 3.64, 15.36], [0.0, 2.43, 17.08], [2.1, 6.07, 17.08], [2.1, 1.21, 18.79], [0.0, 4.85, 18.79], [2.1, 3.64, 20.51], [0.0, 0.0, 20.51], [0.0, 2.43, 22.23], [2.1, 6.07, 22.23], [0.0, 4.85, 23.94], [2.1, 1.21, 23.94], [2.1, 3.69, 25.66], [0.0, 7.25, 25.67], [2.1, 6.08, 27.34], [4.2, 2.33, 27.44], [0.0, 4.86, 29.11], [2.11, 1.25, 29.14], [2.1, 3.59, 30.36], [2.13, 1.21, 50.51], [0.02, 2.42, 49.99], [2.12, 3.64, 48.09], [2.12, 1.21, 46.18], [0.02, 2.42, 45.58], [2.13, 1.21, 43.85], [0.03, 2.42, 43.24], [2.13, 3.64, 41.36], [2.13, 1.21, 39.48], [0.02, 2.42, 38.88], [2.13, 1.21, 37.15], [0.03, 2.42, 36.54], [2.13, 3.62, 34.67], [2.14, 1.12, 32.71], [0.02, 2.44, 32.22], [0.03, 4.85, 50.51], [2.12, 6.06, 49.99], [0.02, -0.0, 48.09], [0.02, 4.85, 46.18], [2.13, 6.06, 45.58], [0.03, 4.85, 43.85], [2.13, 6.06, 43.24], [0.03, -0.0, 41.36], [0.03, 4.85, 39.48], [2.13, 6.06, 38.88], [0.03, 4.85, 37.15], [2.13, 6.06, 36.54], [0.03, 0.01, 34.66], [0.02, 4.88, 32.85], [2.14, 6.07, 32.35]], "largest_force_eV_per_A": 0.022}, "notes_on_the_results": {"warnings": ["PbS's bare levels, and so the dipole, are those of its partly filled plane, and may be far from a real surface's. So may the line-up, where the crystals hardly bond.", "Spin–orbit coupling may close or invert PbS's gap, so its edges may be out by a few tenths of an eV.", "In the slab of La₂O₂S, the elements' potentials have shifted from the bulk's by amounts that differ by 0.28 eV, and their mean places its edges.", "The comparison with measurements had no search of the whole zone, and took every spin–orbit shift from r²SCAN, so it doesn't test how the edges of PbS are found here."]}, "run_times": ["structure search with the learned potential PET-MAD and D3 (58 atoms): 120 s on 16 vCPUs (AMD EPYC).", "r²SCAN+rVV10 potentials and edges of a bulk crystal in our DFT code, 2 runs (2 to 5 atoms): 5 s each on 16 vCPUs (AMD EPYC).", "HSE06 band edges of a bulk crystal in our DFT code, 2 runs (2 to 5 atoms): 8 s each on 16 vCPUs (AMD EPYC).", "r²SCAN+rVV10 relaxation of a slab in our DFT code, 3 runs (28 to 58 atoms): 33 to 48 s each on 16 vCPUs (AMD EPYC, Intel Xeon).", "r²SCAN+rVV10 single point of a slab in our DFT code, 3 runs (28 to 58 atoms): 29 to 65 s each on 16 vCPUs (AMD EPYC, Intel Xeon).", "HSE06 band edges of PbS, at listed points and over the zone, in our DFT code (2 atoms): 9 s on 16 vCPUs (AMD EPYC).", "HSE06 band edges of PbS over the zone, without and with spin–orbit coupling, each started from r²SCAN, in our DFT code (2 atoms): 54 s on 16 vCPUs (Intel Xeon).", "HSE06 band edges of La₂O₂S, at listed points and over the zone, in our DFT code (5 atoms): 16 s on 16 vCPUs (AMD EPYC)."]}